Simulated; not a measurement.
{"material": "Pmn2₁ Te₂SO₇(010) on P4₂/mnm FeF₂(001)", "family": "junctions of semiconductors and insulators", "design": {"substrate": "FeF2", "film": "Te2SO7", "fit": 1}, "method": "One abrupt interface between two stoichiometric slabs in vacuum, at 0 K, with the film strained to the substrate. Indices are on the axes of each space group's standard setting. Each crystal was relaxed beforehand in r²SCAN+rVV10 in VASP. The learned potential PET-MAD ranked its faces and endings, and with D3 chose the arrangement, and but for magnetic metals and some other magnets set the film's thinning and inner displacements and each slab's far face, which DFT holds as they are. r²SCAN+rVV10 in our DFT code (PAW, 480 eV, dipole correction) relaxed up to 6 Å on each side of the interface, and the same atoms of each slab alone, for up to three pairs of endings. The values are those of the pair with the highest work of separation less the cost of its two cuts, which is the potential's less what the bare slabs gain in DFT. Band edges are those of the unstrained bulk crystals in HSE06, plus any spin–orbit shift from r²SCAN in VASP, lined up by the atoms' potentials in each slab's middle, and followed to the interface along any field there.", "check_against_measurements": {"summary": "The valence offsets were compared with published measurements on 103 pairs, whatever face was measured, and the conduction offsets on 40, many of them derived from measured gaps. They were 0.91 and 0.93 eV off (root mean square). Half of the valence offsets were within 0.38 eV, but 19 missed by over 1 eV, and the worst by 3.9 eV. Sorted afterwards, those with a face that is said to be made neutral by a partly filled plane, or with a warning of a field, did no better than predicting no change, and those with a gap of over 6 eV were about 1.2 eV off. The work and the dipole are unchecked. About a fifth of the library was added after this comparison: most of its magnets, ordered alloys and semimetals, every crystal of over 24 atoms, and those with Pr, Nd or a noble gas.", "properties": {"valence offset": {"bar": "missed, with a mean error in a change of 0.92 eV, against a bar of 0.35 and 1.76 for predicting no change", "least_change_taken_as_resolved": "0.95 eV"}, "conduction offset": {"bar": "missed, with a mean error in a change of 0.70 eV, against a bar of 0.35 and 1.42 for predicting no change", "least_change_taken_as_resolved": "0.95 eV"}}}, "warnings": ["HSE06 can miss a magnet's gap by over 1 eV. It makes those of iron(III)'s and chromium(III)'s oxides too wide, and those of manganese(II)'s compounds too narrow.", "Nothing tests how far the two crystals would react in time, or whether this interface could be grown. Other faces, endings or oxygen contents can give very different values."], "caution": "Some of these results are doubtful; see the notes after them.", "substrate": {"formula": "FeF2", "space_group": "P4_2/mnm", "lattice_lengths_A": [4.618, 4.618, 3.331], "face": "(001)", "cells_in_the_ending": 1, "outer_planes_before_relaxing": "FeF₂, FeF₂ at 1.7 Å", "on_the_relaxed_bare_face": "each element's outermost atom lies at a depth of 0.0 Å for F and 0.2 Å for Fe", "space_group_note": "The group is that without the spins. The cell was relaxed in a magnetic order of lower symmetry.", "hse06_gap_eV": 3.71, "r2scan_rvv10_gap_without_spin_orbit_coupling_eV": 1.29, "spin_orbit_coupling_included": false, "bare_ionisation_energy_eV": 5.39, "bare_electron_affinity_eV": 1.68}, "film": {"formula": "Te2SO7", "space_group": "Pmn2_1", "lattice_lengths_A": [8.824, 6.931, 4.598], "face": "(010)", "cells_in_the_ending": 1, "outer_planes_before_relaxing": "O, SO₂ at 1.5 Å, O at 2.4 Å", "on_the_relaxed_bare_face": "each element's outermost atom lies at a depth of 0.0 Å for O, 1.3 Å for S and 3.3 Å for Te", "note": "The lattice lengths are the unstrained crystal's, and the bare levels the strained film's.", "hse06_gap_eV": 4.83, "r2scan_rvv10_gap_without_spin_orbit_coupling_eV": 4.11, "spin_orbit_coupling_included": true, "bare_ionisation_energy_eV": 9.11, "bare_electron_affinity_eV": 4.28}, "fit": "1 cell of Te₂SO₇(010) on 2 of FeF₂(001), with [001] along [100], in 42.7 Å² and 144 atoms; the film is strained by +4.7% and +0.4% in the plane and −1.9% along its normal", "values": {"valence_offset_eV": -2.6, "conduction_offset_eV": -1.49, "work_of_separation_J_per_m2": 0.32, "shortest_distance_across_A": 2.07, "interface_dipole_eV": 1.11, "alignment": "staggered (type II), with the lower conduction edge in Te₂SO₇ and the higher valence edge in FeF₂"}, "standard_errors": {}, "definitions": {"valence_offset_eV": "The film's valence edge less the substrate's.", "conduction_offset_eV": "The film's conduction edge less the substrate's.", "work_of_separation_J_per_m2": "The energy to part the interface into two relaxed slabs, with the film still strained.", "shortest_distance_across_A": "The shortest distance between an atom of the substrate and one of the film.", "interface_dipole_eV": "How far joining raises the film's levels against the substrate's, from where a common vacuum level puts them."}, "search": ["the learned potential PET-MAD, with D3's dispersion, relaxed 32 placings, and has a work of separation of 0.27 J/m² for this one", "FeF₂ ends, before relaxing and in one cell of its face, in FeF₂, FeF₂ at 1.7 Å", "Te₂SO₇ ends, before relaxing and in one cell of its face, in O, SO₂ at 1.5 Å, O at 2.4 Å", "the potential has no spin, and was given Zn in place of Fe"], "other_endings": [], "bonding": "shortest distance across 2.07 Å (O–Fe, the film's atom first); contacts within 1.17 times their covalent radii and 0.7 Å of both atoms' shortest: O–Fe 2.3 per nm² at 2.07 Å", "magnetism": ["bulk FeF₂ is antiferromagnetic, with 3.7 µB on Fe, which came lowest from 7 collinear starts in VASP's r²SCAN before it was relaxed; longer and non-collinear orders weren't tried, and the real crystal's may differ", "in our DFT code's spheres, which differ from VASP's, its magnetic atoms nearest the interface have 3.2 to 3.3 µB on Fe, against 3.2 µB on Fe at the bare face; inside the slab they have 3.4 µB on Fe", "FeF₂'s cells are counted as magnetic ones, and its slab's moments needn't cancel", "with spins started as in the bulk, the joined cell has −0.3 µB, and its parts 0.0"], "moments_of_the_structures_atoms_bohr_magnetons": [-3.17, -0.04, -0.04, 3.35, -0.03, -0.03, -3.39, 0.01, 0.01, 3.38, -0.01, -0.01, -3.38, 0.0, 0.0, 3.38, -0.0, -0.0, -3.38, 0.0, 0.0, 3.38, -0.0, -0.0, -3.38, 0.0, 0.0, 3.38, -0.0, -0.0, -3.39, 0.01, 0.01, 3.41, -0.0, -0.0, -3.44, 0.01, 0.02, 3.29, 0.04, 0.03, -3.17, -0.04, -0.04, 3.35, -0.03, -0.03, -3.39, 0.01, 0.01, 3.38, -0.01, -0.01, -3.38, 0.0, 0.0, 3.38, -0.0, -0.0, -3.38, 0.0, 0.0, 3.38, -0.0, -0.0, -3.38, 0.0, 0.0, 3.38, -0.0, -0.0, -3.39, 0.01, 0.01, 3.4, -0.0, 0.0, -3.41, 0.02, 0.0, 3.17, 0.03, 0.04, -0.0, -0.0, -0.0, -0.0, 0.0, -0.0, -0.0, 0.0, 0.0, -0.0, -0.0, -0.0, -0.0, 0.0, 0.0, -0.0, 0.0, -0.0, -0.0, -0.0, -0.0, -0.0, -0.0, -0.0, -0.0, -0.0, -0.0, -0.0, -0.0, -0.0, -0.0, -0.0, -0.0, -0.0, -0.0, -0.0, 0.0, 0.0, 0.0, -0.0, -0.0, -0.0, -0.0, -0.0, 0.0, -0.0, -0.0, -0.0, -0.0, -0.0, -0.03, -0.0, -0.0, -0.01, -0.01, 0.0, 0.0, 0.0, 0.0, 0.02], "structure": {"cell_A": [[4.618, 0.0, 0.0], [0.0, 9.237, 0.0], [0.0, 0.0, 60.48]], "symbols": "Fe F F Fe F F Fe F F Fe F F Fe F F Fe F F Fe F F Fe F F Fe F F Fe F F Fe F F Fe F F Fe F F Fe F F Fe F F Fe F F Fe F F Fe F F Fe F F Fe F F Fe F F Fe F F Fe F F Fe F F Fe F F Fe F F Fe F F Fe F F O S O O O Te Te O O O O O O Te Te O O O O S S O O O O Te Te O O O O O O Te Te O O O O S S O O O O Te Te O O O O O O Te Te O O O S O", "substrate_atoms": 84, "positions_from_the_learned_potential_A": [[2.31, 2.31, 7.79], [3.61, 1.0, 7.58], [1.01, 3.61, 7.58], [4.62, 0.0, 9.07], [3.25, 3.24, 9.27], [1.37, 1.37, 9.27], [2.31, 2.31, 10.83], [3.71, 0.91, 10.76], [0.91, 3.72, 10.76], [0.0, 0.0, 12.36], [3.23, 3.23, 12.36], [1.39, 1.39, 12.36], [2.31, 2.31, 14.02], [3.7, 0.92, 14.02], [0.92, 3.7, 14.02], [0.0, 0.0, 15.69], [3.23, 3.23, 15.69], [1.39, 1.39, 15.69], [2.31, 2.31, 17.35], [3.7, 0.92, 17.35], [0.92, 3.7, 17.35], [0.0, 0.0, 19.02], [3.23, 3.23, 19.02], [1.39, 1.39, 19.02], [2.31, 2.31, 20.68], [3.7, 0.92, 20.68], [0.92, 3.7, 20.68], [0.0, 0.0, 22.35], [3.23, 3.23, 22.35], [1.39, 1.39, 22.35], [2.31, 2.31, 24.01], [3.7, 0.92, 24.01], [0.92, 3.7, 24.01], [0.0, 9.23, 25.56], [3.21, 3.21, 25.6], [1.4, 1.4, 25.59], [2.3, 2.31, 27.3], [3.69, 0.95, 27.1], [0.93, 3.69, 27.1], [4.55, 0.03, 28.63], [3.28, 3.37, 28.78], [1.36, 1.28, 28.72], [2.31, 6.93, 7.79], [3.61, 5.62, 7.58], [1.01, 8.23, 7.58], [4.62, 4.62, 9.07], [3.25, 7.86, 9.27], [1.37, 5.99, 9.27], [2.31, 6.93, 10.83], [3.71, 5.53, 10.76], [0.91, 8.33, 10.76], [0.0, 4.62, 12.36], [3.23, 7.85, 12.36], [1.39, 6.01, 12.36], [2.31, 6.93, 14.02], [3.7, 5.54, 14.02], [0.92, 8.32, 14.02], [0.0, 4.62, 15.69], [3.23, 7.85, 15.69], [1.39, 6.01, 15.69], [2.31, 6.93, 17.35], [3.7, 5.54, 17.35], [0.92, 8.32, 17.35], [0.0, 4.62, 19.02], [3.23, 7.85, 19.02], [1.39, 6.01, 19.02], [2.31, 6.93, 20.68], [3.7, 5.54, 20.68], [0.92, 8.32, 20.68], [0.0, 4.62, 22.35], [3.23, 7.85, 22.35], [1.39, 6.01, 22.35], [2.31, 6.93, 24.01], [3.7, 5.54, 24.01], [0.92, 8.32, 24.01], [4.62, 4.61, 25.54], [3.2, 7.84, 25.59], [1.39, 6.03, 25.6], [2.28, 6.93, 27.3], [3.66, 5.55, 27.06], [0.91, 8.31, 27.14], [4.59, 4.65, 28.56], [3.34, 7.81, 28.74], [1.29, 5.92, 28.8], [1.3, 5.46, 52.9], [0.73, 5.46, 51.61], [4.47, 6.68, 51.39], [4.47, 4.24, 51.39], [1.72, 5.46, 50.48], [3.32, 7.2, 49.62], [3.32, 3.71, 49.63], [0.38, 7.92, 49.04], [0.39, 2.99, 49.05], [3.77, 5.45, 48.91], [1.44, 0.84, 47.79], [2.71, 7.65, 47.72], [2.71, 3.26, 47.73], [1.01, 8.28, 47.15], [1.01, 2.63, 47.16], [1.1, 5.46, 46.24], [4.04, 0.84, 46.05], [2.12, 8.85, 45.27], [2.11, 2.07, 45.27], [2.95, 0.84, 45.05], [0.63, 5.46, 44.86], [4.42, 6.69, 44.64], [4.43, 4.23, 44.64], [1.71, 5.46, 43.85], [3.43, 0.84, 43.68], [3.32, 7.26, 42.77], [3.33, 3.66, 42.78], [0.4, 7.89, 42.21], [0.41, 3.03, 42.21], [3.7, 5.46, 42.16], [1.42, 0.84, 40.95], [2.74, 7.66, 40.89], [2.73, 3.26, 40.9], [1.03, 8.28, 40.34], [1.03, 2.65, 40.34], [1.1, 5.46, 39.43], [4.04, 0.84, 39.25], [2.12, 8.85, 38.47], [2.11, 2.07, 38.47], [2.95, 0.84, 38.25], [0.63, 5.46, 38.06], [4.42, 6.69, 37.84], [4.43, 4.23, 37.84], [1.71, 5.46, 37.05], [3.42, 0.85, 36.87], [3.3, 7.25, 35.98], [3.29, 3.66, 36.0], [0.38, 7.88, 35.39], [0.37, 3.02, 35.41], [3.74, 5.45, 35.35], [1.48, 0.83, 34.23], [2.68, 7.6, 34.08], [2.67, 3.32, 34.1], [1.0, 8.32, 33.52], [0.99, 2.59, 33.54], [3.96, 0.83, 32.79], [2.16, 8.88, 31.7], [2.19, 2.07, 31.74], [3.04, 0.85, 31.6], [3.79, 0.89, 30.39]], "relaxed_positions_A": [[2.31, 2.31, 7.79], [3.61, 1.0, 7.58], [1.01, 3.61, 7.58], [4.62, 0.0, 9.07], [3.25, 3.24, 9.27], [1.37, 1.37, 9.27], [2.31, 2.31, 10.83], [3.71, 0.91, 10.76], [0.91, 3.72, 10.76], [0.0, 0.0, 12.36], [3.23, 3.23, 12.36], [1.39, 1.39, 12.36], [2.31, 2.31, 14.02], [3.7, 0.92, 14.02], [0.92, 3.7, 14.02], [0.0, 0.0, 15.69], [3.23, 3.23, 15.69], [1.39, 1.39, 15.69], [2.31, 2.31, 17.35], [3.7, 0.92, 17.35], [0.92, 3.7, 17.35], [0.0, 0.0, 19.02], [3.23, 3.23, 19.02], [1.39, 1.39, 19.02], [2.31, 2.31, 20.68], [3.7, 0.92, 20.68], [0.92, 3.7, 20.68], [0.0, 0.0, 22.35], [3.23, 3.23, 22.35], [1.39, 1.39, 22.35], [2.31, 2.31, 24.01], [3.7, 0.92, 24.01], [0.92, 3.7, 24.01], [0.0, 9.23, 25.66], [3.23, 3.22, 25.69], [1.39, 1.39, 25.69], [2.32, 2.3, 27.41], [3.69, 0.92, 27.27], [0.93, 3.68, 27.27], [4.57, 0.01, 28.91], [3.24, 3.39, 28.95], [1.36, 1.29, 28.88], [2.31, 6.93, 7.79], [3.61, 5.62, 7.58], [1.01, 8.23, 7.58], [4.62, 4.62, 9.07], [3.25, 7.86, 9.27], [1.37, 5.99, 9.27], [2.31, 6.93, 10.83], [3.71, 5.53, 10.76], [0.91, 8.33, 10.76], [0.0, 4.62, 12.36], [3.23, 7.85, 12.36], [1.39, 6.01, 12.36], [2.31, 6.93, 14.02], [3.7, 5.54, 14.02], [0.92, 8.32, 14.02], [0.0, 4.62, 15.69], [3.23, 7.85, 15.69], [1.39, 6.01, 15.69], [2.31, 6.93, 17.35], [3.7, 5.54, 17.35], [0.92, 8.32, 17.35], [0.0, 4.62, 19.02], [3.23, 7.85, 19.02], [1.39, 6.01, 19.02], [2.31, 6.93, 20.68], [3.7, 5.54, 20.68], [0.92, 8.32, 20.68], [0.0, 4.62, 22.35], [3.23, 7.85, 22.35], [1.39, 6.01, 22.35], [2.31, 6.93, 24.01], [3.7, 5.54, 24.01], [0.92, 8.32, 24.01], [4.62, 4.62, 25.64], [3.21, 7.85, 25.69], [1.39, 6.01, 25.69], [2.29, 6.94, 27.42], [3.68, 5.56, 27.24], [0.92, 8.3, 27.28], [4.6, 4.64, 28.82], [3.35, 7.78, 28.95], [1.32, 5.92, 29.0], [1.24, 5.53, 53.09], [0.66, 5.53, 51.8], [4.41, 6.75, 51.58], [4.41, 4.31, 51.58], [1.66, 5.53, 50.67], [3.26, 7.27, 49.81], [3.26, 3.78, 49.82], [0.32, 7.99, 49.23], [0.32, 3.07, 49.24], [3.71, 5.52, 49.09], [1.38, 0.91, 47.98], [2.64, 7.72, 47.91], [2.65, 3.33, 47.92], [0.94, 8.35, 47.34], [0.94, 2.7, 47.34], [1.04, 5.53, 46.42], [3.98, 0.91, 46.24], [2.06, 8.92, 45.46], [2.05, 2.14, 45.46], [2.89, 0.91, 45.24], [0.57, 5.53, 45.05], [4.35, 6.76, 44.83], [4.36, 4.3, 44.83], [1.65, 5.53, 44.04], [3.36, 0.91, 43.86], [3.26, 7.33, 42.96], [3.27, 3.73, 42.96], [0.34, 7.96, 42.39], [0.35, 3.1, 42.4], [3.64, 5.53, 42.35], [1.36, 0.91, 41.14], [2.67, 7.73, 41.08], [2.67, 3.34, 41.08], [0.96, 8.35, 40.52], [0.97, 2.72, 40.53], [1.04, 5.53, 39.62], [3.98, 0.91, 39.43], [2.06, 8.92, 38.66], [2.05, 2.14, 38.66], [2.89, 0.91, 38.44], [0.57, 5.53, 38.24], [4.35, 6.76, 38.03], [4.36, 4.3, 38.03], [1.65, 5.53, 37.24], [3.36, 0.92, 37.06], [3.23, 7.3, 36.15], [3.23, 3.74, 36.16], [0.32, 7.91, 35.57], [0.33, 3.13, 35.58], [3.66, 5.52, 35.52], [1.4, 0.89, 34.4], [2.63, 7.65, 34.25], [2.62, 3.38, 34.27], [0.94, 8.37, 33.71], [0.94, 2.67, 33.72], [3.9, 0.9, 32.95], [2.1, 8.96, 31.84], [2.13, 2.16, 31.89], [2.98, 0.93, 31.77], [3.73, 0.97, 30.54]], "largest_force_eV_per_A": 0.079}, "notes_on_the_results": {"warnings": ["The slab of FeF₂ carries a field, by which its levels are put 0.26 eV higher at the interface than in its middle. The values are less sure for that.", "The joined cell has next to no gap in r²SCAN, so the offsets depend on how the states there are filled.", "FeF₂'s d shells can be filled in several ways of nearly equal energy, and no lower one was sought, in the bulk or in a slab. Its gap and the work are less sure for that."]}, "run_times": ["structure search with the learned potential PET-MAD and D3 (144 atoms): 363 s on 16 vCPUs (Intel Xeon).", "r²SCAN+rVV10 potentials and edges of a bulk crystal in our DFT code, 2 runs (6 to 20 atoms): 6 to 8 s each on 16 vCPUs (AMD EPYC).", "HSE06 band edges of a bulk crystal in our DFT code, 2 runs (6 to 20 atoms): 11 to 12 s each on 16 vCPUs (AMD EPYC, Intel Xeon).", "r²SCAN+rVV10 relaxation of a slab in our DFT code, 4 runs (60 to 144 atoms): 56 to 3,838 s each on 16 vCPUs (Intel Xeon).", "r²SCAN+rVV10 single point of a slab in our DFT code, 3 runs (60 to 144 atoms): 28 to 955 s each on 16 vCPUs (AMD EPYC, Intel Xeon)."]}